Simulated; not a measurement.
{"series": "Core-level shifts of the host's atoms around a guest on a site of Hf next to a vacancy of Hf in Hf₀.₅Zr₀.₅O₂ in hafnia's polar orthorhombic form, with Hf and Zr in alternate (001) planes", "what_changes": "the guest and the charge, and with them at times the shape or the kind of site", "about": "These values are gathered from the members' own records, and the series may have further members that aren't given here. A pair of members is compared in the methods that have both. The methods disagree on it if two put it in opposite orders, each by more than any stated margin, and it's otherwise too close to tell if one is within that margin. Signs are counted likewise. A percentage is null where the mean size is within the margin. Agreement between methods doesn't show that they're right.", "quantities": [{"quantity": "the O 1s shift of any O that is bonded to H, or else of the defect's own O, or else of the one whose bonds it changes most, or if our count of bonds finds none, of the one within 5.5 Å that has the largest initial-state shift, against its own site in the perfect crystal (or, if it's on none, the mean of the sites), in eV", "methods_and_checks": ["Each is a ΔSCF shift in VASP, with a whole core hole, on r²SCAN's structure in a cell of 144 sites, and is positive for a higher binding energy. A small v is a vacancy. This method missed its lab check: r²SCAN's shifts of hosts' atoms were a mean 56% off those measured for the same bonds at surfaces, at interfaces and in films, mostly too large at charged defects and too small at neutral ones, and its shifts of guests were 89% off. That of Si–H in silicon had the wrong sign, and no metal's line was checked."], "members": [{"member": "Ta_Hf–v_Hf(-1)", "note": "The O is on or near a site of its own, 1.7 Å from the nearest part of the defect, and has 1 O at 1.48 Å and 1 Zr at 2.14 Å. Another O's initial-state shift in r²SCAN is the other way, -0.90 eV against this one's +1.12.", "r²SCAN": 1.23, "HSE06": 1.3, "PBEsol": 1.14}, {"member": "Ta_Hf–v_Hf(-3)", "note": "The O is on or near a site of its own, 2.0 Å from the nearest part of the defect, and has 1 Ta at 1.97 Å and 2 Zr at 2.10 to 2.23 Å.", "r²SCAN": -0.84, "HSE06": -0.87, "PBEsol": -0.83}, {"member": "W_Hf–v_Hf(-2)", "note": "The O is on or near a site of its own, 1.8 Å from the nearest part of the defect, and has 1 W at 1.77 Å and 1 Zr at 2.29 Å. Another O shifts the other way, by -1.08 eV in r²SCAN.", "r²SCAN": 0.72, "HSE06": 0.78, "PBEsol": 0.64}], "agreement": {"margin": 0.1, "all methods": {"on_each_member's_sign": {"agree": 3, "disagree": 0}, "on_each_pair's_order": {"agree": 3, "disagree": 0}}, "HSE06 against r²SCAN": {"on_each_member's_sign": {"agree": 3, "disagree": 0}, "on_each_pair's_order": {"agree": 3, "disagree": 0}, "mean_difference": 0.0333, "mean_absolute_difference_as_percent_of_the_mean_size": 5.7, "mean_absolute_difference_in_changes_between_members_as_percent_of_their_mean_size": 4.8}, "PBEsol against r²SCAN": {"on_each_member's_sign": {"agree": 3, "disagree": 0}, "on_each_pair's_order": {"agree": 3, "disagree": 0}, "mean_difference": -0.0533, "mean_absolute_difference_as_percent_of_the_mean_size": 6.5, "mean_absolute_difference_in_changes_between_members_as_percent_of_their_mean_size": 4.8}}}]}